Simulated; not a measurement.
{"material": "R-3c AlF₃(10-11) on Pmn2₁ Te₂SO₇(010)", "family": "junctions of semiconductors and insulators", "design": {"substrate": "Te2SO7", "film": "AlF3", "fit": 1}, "method": "One abrupt interface between two stoichiometric slabs in vacuum, at 0 K, with the film strained to the substrate. Indices are on the axes of each space group's standard setting. Each crystal was relaxed beforehand in r²SCAN+rVV10 in VASP. The learned potential PET-MAD ranked its faces and endings, and with D3 chose the arrangement, and but for magnetic metals and some other magnets set the film's thinning and inner displacements and each slab's far face, which DFT holds as they are. r²SCAN+rVV10 in our DFT code (PAW, 480 eV, dipole correction) relaxed up to 6 Å on each side of the interface, and the same atoms of each slab alone, for up to three pairs of endings. The values are those of the pair with the highest work of separation less the cost of its two cuts, which is the potential's less what the bare slabs gain in DFT. Band edges are those of the unstrained bulk crystals in HSE06, plus any spin–orbit shift from r²SCAN in VASP, lined up by the atoms' potentials in each slab's middle, and followed to the interface along any field there.", "check_against_measurements": {"summary": "The valence offsets were compared with published measurements on 103 pairs, whatever face was measured, and the conduction offsets on 40, many of them derived from measured gaps. They were 0.91 and 0.93 eV off (root mean square). Half of the valence offsets were within 0.38 eV, but 19 missed by over 1 eV, and the worst by 3.9 eV. Sorted afterwards, those with a face that is said to be made neutral by a partly filled plane, or with a warning of a field, did no better than predicting no change, and those with a gap of over 6 eV were about 1.2 eV off. The work and the dipole are unchecked. About a fifth of the library was added after this comparison: most of its magnets, ordered alloys and semimetals, every crystal of over 24 atoms, and those with Pr, Nd or a noble gas.", "properties": {"valence offset": {"bar": "missed, with a mean error in a change of 0.92 eV, against a bar of 0.35 and 1.76 for predicting no change", "least_change_taken_as_resolved": "0.95 eV"}, "conduction offset": {"bar": "missed, with a mean error in a change of 0.70 eV, against a bar of 0.35 and 1.42 for predicting no change", "least_change_taken_as_resolved": "0.95 eV"}}}, "known_limit": "Our DFT code often warns that a k-mesh, which is shifted off Γ, lacks the crystal's symmetry. For 107 bulk crystals with that warning, the HSE06 gaps were within 0.1 eV of VASP's. Its effect on the slabs is untested.", "warnings": ["Nothing tests how far the two crystals would react in time, or whether this interface could be grown. Other faces, endings or oxygen contents can give very different values."], "caution": "Some of these results are doubtful; see the notes after them.", "substrate": {"formula": "Te2SO7", "space_group": "Pmn2_1", "lattice_lengths_A": [8.824, 6.931, 4.598], "face": "(010)", "cells_in_the_ending": 1, "outer_planes_before_relaxing": "O, SO₂ at 1.5 Å, O at 2.4 Å", "on_the_relaxed_bare_face": "each element's outermost atom lies at a depth of 0.0 Å for O, 1.3 Å for S and 3.2 Å for Te", "hse06_gap_eV": 4.83, "r2scan_rvv10_gap_without_spin_orbit_coupling_eV": 4.11, "spin_orbit_coupling_included": true, "bare_ionisation_energy_eV": 9.13, "bare_electron_affinity_eV": 4.31}, "film": {"formula": "AlF3", "space_group": "R-3c", "lattice_lengths_A": [4.795, 4.795, 12.48], "face": "(10-11)", "cells_in_the_ending": 2, "outer_planes_before_relaxing": "F, F₂ at 0.4 Å, Al₂ at 1.0 Å, F₂ at 1.6 Å", "on_the_relaxed_bare_face": "each element's outermost atom lies at a depth of 0.0 Å for F and 1.5 Å for Al", "note": "The lattice lengths are the unstrained crystal's, and the bare levels the strained film's.", "hse06_gap_eV": 10.75, "r2scan_rvv10_gap_without_spin_orbit_coupling_eV": 9.22, "spin_orbit_coupling_included": false, "bare_ionisation_energy_eV": 14.04, "bare_electron_affinity_eV": 3.29}, "fit": "4 cells of AlF₃(10-11) on 2 of Te₂SO₇(010), with [1-210] along [001], in 81.1 Å² and 280 atoms; the film is strained by +0.6% and −4.1% in the plane and −0.1% along its normal", "values": {"valence_offset_eV": -2.44, "conduction_offset_eV": 3.48, "work_of_separation_J_per_m2": 0.5, "shortest_distance_across_A": 1.9, "interface_dipole_eV": 2.47, "alignment": "straddling (type I), with the lower conduction edge in Te₂SO₇ and the higher valence edge in Te₂SO₇"}, "standard_errors": {}, "definitions": {"valence_offset_eV": "The film's valence edge less the substrate's.", "conduction_offset_eV": "The film's conduction edge less the substrate's.", "work_of_separation_J_per_m2": "The energy to part the interface into two relaxed slabs, with the film still strained.", "shortest_distance_across_A": "The shortest distance between an atom of the substrate and one of the film.", "interface_dipole_eV": "How far joining raises the film's levels against the substrate's, from where a common vacuum level puts them."}, "search": ["the learned potential PET-MAD, with D3's dispersion, relaxed 32 placings, and has a work of separation of 0.48 J/m² for this one", "Te₂SO₇ ends, before relaxing and in one cell of its face, in O, SO₂ at 1.5 Å, O at 2.4 Å", "AlF₃(10-11) is made neutral by a partly filled outer plane, and ends, before relaxing and in 2 cells of its face, in F, F₂ at 0.4 Å, Al₂ at 1.0 Å, F₂ at 1.6 Å"], "other_endings": [], "bonding": "shortest distance across 1.90 Å (Al–O, the film's atom first); contacts within 1.17 times their covalent radii and 0.7 Å of both atoms' shortest: Al–O 2.5 per nm² at 1.90–1.96 Å", "structure": {"cell_A": [[-9.196, 0.0, 0.0], [-4.598, -8.824, 0.0], [0.0, 0.0, 57.6]], "symbols": "O S O O O Te Te O O O O O O Te Te O O O O S S O O O O Te Te O O O O O O Te Te O O O O S S O O O O Te Te O O O O O O Te Te O O O S O O S O O O Te Te O O O O O O Te Te O O O O S S O O O O Te Te O O O O O O Te Te O O O O S S O O O O Te Te O O O O O O Te Te O O O S O F F F Al Al F F F F F F Al Al F F F F F F Al Al F F F F F F Al Al F F F F F F Al Al F F F F F F Al Al F F F F F F Al Al F F F F F F Al Al F F F F F F Al Al F F F F F F Al Al F F F F F F Al Al F F F F F F Al Al F F F F F F Al Al F F F F F F Al Al F F F F F F Al Al F F F F F F Al Al F F F F F F Al Al F F F F F F Al Al F F F F F F Al Al F F F F F F Al Al F F F", "substrate_atoms": 120, "positions_from_the_learned_potential_A": [[-8.88, -4.41, 7.01], [-4.87, -4.41, 8.3], [-5.73, -5.63, 8.52], [-5.73, -3.19, 8.52], [-8.47, -4.41, 9.43], [-6.89, -6.15, 10.28], [-6.9, -2.68, 10.29], [-5.22, -6.85, 10.9], [-5.23, -1.97, 10.91], [-6.38, -4.41, 10.95], [-4.08, -0.0, 12.24], [-7.51, -6.42, 12.21], [-7.52, -2.41, 12.21], [-4.6, -7.05, 12.81], [-4.61, -1.78, 12.82], [-9.06, -4.41, 13.81], [-1.58, 0.0, 13.94], [-8.09, -7.6, 14.73], [-8.09, -1.22, 14.73], [-2.66, 0.0, 14.94], [-4.96, -4.41, 15.18], [-5.79, -5.63, 15.39], [-5.79, -3.19, 15.39], [-8.47, -4.41, 16.18], [-2.16, 0.0, 16.31], [-6.91, -6.18, 17.28], [-6.91, -2.64, 17.28], [-5.19, -6.73, 17.87], [-5.19, -2.09, 17.87], [-6.48, -4.41, 17.89], [-4.18, 0.0, 19.15], [-7.49, -6.5, 19.18], [-7.49, -2.32, 19.18], [-4.62, -7.06, 19.76], [-4.62, -1.77, 19.76], [-9.06, -4.41, 20.74], [-1.58, 0.0, 20.87], [-8.09, -7.6, 21.66], [-8.09, -1.22, 21.66], [-2.66, 0.0, 21.87], [-4.96, -4.41, 22.11], [-5.79, -5.63, 22.32], [-5.79, -3.19, 22.32], [-8.47, -4.41, 23.11], [-6.76, -8.82, 23.24], [-6.9, -6.18, 24.23], [-6.9, -2.62, 24.19], [-5.21, -6.78, 24.88], [-5.2, -2.0, 24.78], [-6.39, -4.4, 24.79], [-8.68, -8.81, 26.09], [-7.53, -6.38, 26.15], [-7.51, -2.4, 26.12], [-4.6, -7.05, 26.8], [-4.61, -1.76, 26.71], [-1.49, -0.05, 27.87], [-8.01, -7.58, 28.49], [-8.02, -1.24, 28.52], [-2.67, -0.01, 28.76], [-2.36, -0.1, 30.17], [-4.28, -4.41, 7.01], [-9.47, -4.41, 8.3], [-10.33, -5.63, 8.52], [-10.33, -3.19, 8.52], [-3.87, -4.41, 9.43], [-11.49, -6.15, 10.28], [-2.3, -2.68, 10.29], [-9.82, -6.85, 10.9], [-9.83, -1.97, 10.91], [-10.98, -4.41, 10.95], [-8.68, -0.0, 12.24], [-12.11, -6.42, 12.21], [-2.92, -2.41, 12.21], [-9.2, -7.05, 12.81], [-9.2, -1.78, 12.82], [-4.46, -4.41, 13.81], [-6.17, 0.0, 13.94], [-12.69, -7.6, 14.73], [-3.5, -1.22, 14.73], [-7.26, 0.0, 14.94], [-9.56, -4.41, 15.18], [-10.39, -5.63, 15.39], [-10.39, -3.19, 15.39], [-3.88, -4.41, 16.18], [-6.76, 0.0, 16.31], [-11.51, -6.18, 17.28], [-2.32, -2.64, 17.28], [-9.79, -6.73, 17.87], [-9.79, -2.09, 17.87], [-11.08, -4.41, 17.89], [-8.78, 0.0, 19.15], [-12.09, -6.5, 19.18], [-2.9, -2.32, 19.18], [-9.21, -7.06, 19.76], [-9.21, -1.77, 19.76], [-4.46, -4.41, 20.74], [-6.17, 0.0, 20.87], [-12.69, -7.6, 21.66], [-3.5, -1.22, 21.66], [-7.26, 0.0, 21.87], [-9.56, -4.41, 22.11], [-10.39, -5.63, 22.32], [-10.39, -3.19, 22.32], [-3.88, -4.41, 23.11], [-11.36, -8.82, 23.24], [-11.51, -6.18, 24.22], [-2.3, -2.63, 24.21], [-9.81, -6.8, 24.83], [-9.8, -2.02, 24.82], [-11.0, -4.41, 24.81], [-13.35, -8.82, 26.14], [-12.12, -6.4, 26.16], [-2.9, -2.4, 26.12], [-9.2, -7.06, 26.74], [-9.19, -1.78, 26.74], [-6.17, -0.02, 27.58], [-12.56, -7.61, 28.58], [-3.54, -1.19, 28.49], [-7.17, -0.03, 28.67], [-6.5, -0.14, 29.96], [-5.61, -7.76, 50.59], [-1.53, -2.01, 49.37], [-8.23, -2.31, 50.53], [-5.57, -7.02, 49.11], [-8.95, -2.53, 49.09], [-4.87, -3.37, 48.6], [-9.64, -4.02, 48.56], [-6.2, -5.49, 48.53], [-8.93, -1.26, 47.92], [-2.7, -3.31, 47.59], [-7.38, -3.25, 48.05], [-10.54, -4.3, 47.01], [-5.94, -4.11, 47.36], [-9.16, -5.26, 46.57], [-2.23, -0.74, 46.64], [-5.43, -2.82, 46.2], [-9.96, -2.83, 46.17], [-6.86, -4.88, 45.96], [-9.11, -0.45, 45.59], [-8.22, -5.83, 45.19], [-1.37, -1.4, 45.19], [-7.38, -2.35, 44.65], [-2.78, -2.35, 44.65], [-8.76, -4.42, 44.2], [-1.86, -0.01, 44.2], [-7.37, -6.47, 43.76], [-9.67, -2.06, 43.76], [-5.95, -7.39, 43.22], [-8.24, -2.98, 43.22], [-2.22, -3.9, 42.68], [-6.82, -3.9, 42.68], [-7.72, -1.55, 42.24], [-5.42, -5.96, 42.24], [-9.12, -3.6, 41.79], [-4.52, -3.6, 41.79], [-10.54, -4.53, 41.25], [-5.95, -4.53, 41.25], [-9.67, -1.03, 40.71], [-7.38, -5.44, 40.71], [-1.86, -3.1, 40.27], [-6.46, -3.1, 40.27], [-9.67, -5.15, 39.82], [-5.07, -5.15, 39.82], [-8.24, -6.07, 39.28], [-1.35, -1.66, 39.28], [-6.82, -6.99, 38.75], [-9.11, -2.58, 38.75], [-0.82, -0.23, 38.3], [-7.72, -4.64, 38.3], [-2.22, -2.28, 37.85], [-6.82, -2.28, 37.85], [-5.95, -7.62, 37.32], [-8.25, -3.21, 37.32], [-5.08, -4.13, 36.78], [-9.67, -4.13, 36.78], [-6.46, -6.19, 36.33], [-8.76, -1.78, 36.33], [-2.76, -3.84, 35.88], [-7.36, -3.84, 35.88], [-10.52, -4.77, 35.32], [-5.94, -4.79, 35.33], [-9.12, -5.74, 34.79], [-2.21, -1.32, 34.91], [-5.47, -3.42, 34.25], [-9.99, -3.33, 34.32], [-6.84, -5.45, 33.93], [-9.13, -0.93, 33.95], [-8.22, -6.45, 33.37], [-1.37, -1.79, 33.43], [-7.34, -2.99, 32.39], [-2.73, -2.76, 32.81], [-8.84, -5.06, 32.4], [-1.93, -0.38, 32.54], [-7.35, -7.0, 31.95], [-9.63, -2.25, 31.98], [-3.38, -3.62, 31.39], [-8.94, -3.68, 31.39], [-9.06, -0.02, 31.01], [-8.43, -3.76, 29.82], [-5.58, -6.66, 30.2], [-3.31, -3.34, 50.59], [-3.83, -6.42, 49.37], [-10.53, -6.73, 50.53], [-3.27, -2.61, 49.11], [-11.25, -6.94, 49.09], [-7.17, -7.78, 48.6], [-11.94, -8.43, 48.56], [-3.9, -1.08, 48.53], [-11.23, -5.68, 47.92], [-5.0, -7.73, 47.59], [-9.67, -7.66, 48.05], [-12.84, -8.72, 47.01], [-8.24, -8.52, 47.36], [-6.86, -0.85, 46.57], [-4.53, -5.15, 46.64], [-7.73, -7.24, 46.2], [-12.26, -7.24, 46.17], [-4.57, -0.46, 45.96], [-11.41, -4.86, 45.59], [-5.92, -1.42, 45.19], [-3.67, -5.82, 45.19], [-9.67, -6.76, 44.65], [-5.08, -6.76, 44.65], [-6.46, -0.01, 44.2], [-4.16, -4.42, 44.2], [-5.07, -2.06, 43.76], [-11.97, -6.47, 43.76], [-3.65, -2.98, 43.22], [-10.54, -7.39, 43.22], [-4.52, -8.31, 42.68], [-9.11, -8.31, 42.68], [-10.02, -5.96, 42.24], [-3.12, -1.55, 42.24], [-11.42, -8.02, 41.79], [-6.82, -8.02, 41.79], [-8.25, -0.12, 41.25], [-3.65, -0.12, 41.25], [-11.97, -5.44, 40.71], [-5.08, -1.03, 40.71], [-4.16, -7.51, 40.27], [-8.76, -7.51, 40.27], [-7.37, -0.74, 39.82], [-2.77, -0.74, 39.82], [-5.95, -1.66, 39.28], [-3.65, -6.07, 39.28], [-4.52, -2.58, 38.75], [-11.41, -6.99, 38.75], [-3.12, -4.64, 38.3], [-5.42, -0.23, 38.3], [-4.52, -6.7, 37.85], [-9.12, -6.7, 37.85], [-3.65, -3.21, 37.32], [-10.54, -7.62, 37.32], [-7.38, -8.54, 36.78], [-11.97, -8.54, 36.78], [-4.16, -1.78, 36.33], [-11.06, -6.19, 36.33], [-5.04, -8.24, 35.89], [-9.7, -8.28, 35.87], [-8.2, -0.37, 35.33], [-3.68, -0.39, 35.33], [-6.87, -1.39, 34.65], [-4.47, -5.68, 34.81], [-7.7, -7.8, 34.41], [-12.24, -7.76, 34.36], [-4.54, -1.09, 33.92], [-11.4, -5.41, 33.89], [-5.96, -2.07, 33.19], [-3.63, -6.36, 33.38], [-9.65, -7.42, 32.87], [-5.08, -7.18, 32.87], [-6.35, -0.57, 32.3], [-4.05, -4.96, 32.3], [-4.88, -2.6, 31.83], [-11.96, -6.97, 31.92], [-5.84, -7.89, 31.35], [-10.6, -7.9, 31.41], [-10.82, -4.14, 31.12], [-9.75, -6.88, 30.4], [-3.75, -3.64, 29.77]], "relaxed_positions_A": [[-8.88, -4.41, 7.01], [-4.87, -4.41, 8.3], [-5.73, -5.63, 8.52], [-5.73, -3.19, 8.52], [-8.47, -4.41, 9.43], [-6.89, -6.15, 10.28], [-6.9, -2.68, 10.29], [-5.22, -6.85, 10.9], [-5.23, -1.97, 10.91], [-6.38, -4.41, 10.95], [-4.08, -0.0, 12.24], [-7.51, -6.42, 12.21], [-7.52, -2.41, 12.21], [-4.6, -7.05, 12.81], [-4.61, -1.78, 12.82], [-9.06, -4.41, 13.81], [-1.58, 0.0, 13.94], [-8.09, -7.6, 14.73], [-8.09, -1.22, 14.73], [-2.66, 0.0, 14.94], [-4.96, -4.41, 15.18], [-5.79, -5.63, 15.39], [-5.79, -3.19, 15.39], [-8.47, -4.41, 16.18], [-2.16, 0.0, 16.31], [-6.91, -6.18, 17.28], [-6.91, -2.64, 17.28], [-5.19, -6.73, 17.87], [-5.19, -2.09, 17.87], [-6.48, -4.41, 17.89], [-4.18, 0.0, 19.15], [-7.49, -6.5, 19.18], [-7.49, -2.32, 19.18], [-4.62, -7.06, 19.76], [-4.62, -1.77, 19.76], [-9.06, -4.41, 20.74], [-1.58, 0.0, 20.87], [-8.09, -7.6, 21.66], [-8.09, -1.22, 21.66], [-2.66, 0.0, 21.87], [-4.96, -4.41, 22.11], [-5.79, -5.63, 22.32], [-5.79, -3.19, 22.32], [-8.47, -4.41, 23.11], [-6.76, -8.83, 23.24], [-6.92, -6.17, 24.25], [-6.91, -2.63, 24.2], [-5.24, -6.77, 24.9], [-5.21, -2.01, 24.78], [-6.42, -4.39, 24.81], [-8.71, -8.81, 26.07], [-7.56, -6.36, 26.13], [-7.51, -2.39, 26.12], [-4.62, -7.06, 26.8], [-4.62, -1.75, 26.7], [-1.5, -0.06, 27.85], [-8.01, -7.57, 28.45], [-8.02, -1.23, 28.5], [-2.69, -0.0, 28.74], [-2.38, -0.11, 30.15], [-4.28, -4.41, 7.01], [-9.47, -4.41, 8.3], [-10.33, -5.63, 8.52], [-10.33, -3.19, 8.52], [-3.87, -4.41, 9.43], [-11.49, -6.15, 10.28], [-2.3, -2.68, 10.29], [-9.82, -6.85, 10.9], [-9.83, -1.97, 10.91], [-10.98, -4.41, 10.95], [-8.68, -0.0, 12.24], [-12.11, -6.42, 12.21], [-2.92, -2.41, 12.21], [-9.2, -7.05, 12.81], [-9.2, -1.78, 12.82], [-4.46, -4.41, 13.81], [-6.17, 0.0, 13.94], [-12.69, -7.6, 14.73], [-3.5, -1.22, 14.73], [-7.26, 0.0, 14.94], [-9.56, -4.41, 15.18], [-10.39, -5.63, 15.39], [-10.39, -3.19, 15.39], [-3.88, -4.41, 16.18], [-6.76, 0.0, 16.31], [-11.51, -6.18, 17.28], [-2.32, -2.64, 17.28], [-9.79, -6.73, 17.87], [-9.79, -2.09, 17.87], [-11.08, -4.41, 17.89], [-8.78, 0.0, 19.15], [-12.09, -6.5, 19.18], [-2.9, -2.32, 19.18], [-9.21, -7.06, 19.76], [-9.21, -1.77, 19.76], [-4.46, -4.41, 20.74], [-6.17, 0.0, 20.87], [-12.69, -7.6, 21.66], [-3.5, -1.22, 21.66], [-7.26, 0.0, 21.87], [-9.56, -4.41, 22.11], [-10.39, -5.63, 22.32], [-10.39, -3.19, 22.32], [-3.88, -4.41, 23.11], [-11.36, -8.83, 23.24], [-11.53, -6.17, 24.24], [-2.31, -2.63, 24.22], [-9.85, -6.79, 24.83], [-9.8, -2.04, 24.83], [-11.04, -4.41, 24.82], [-13.38, -8.82, 26.13], [-12.15, -6.4, 26.16], [-2.91, -2.38, 26.12], [-9.22, -7.08, 26.73], [-9.19, -1.78, 26.74], [-6.17, -0.03, 27.53], [-12.54, -7.6, 28.55], [-3.57, -1.18, 28.46], [-7.16, -0.03, 28.66], [-6.47, -0.14, 29.93], [-5.57, -7.74, 50.55], [-1.5, -2.0, 49.33], [-8.19, -2.3, 50.5], [-5.53, -7.01, 49.08], [-8.92, -2.51, 49.05], [-4.84, -3.36, 48.56], [-9.61, -4.0, 48.52], [-6.16, -5.47, 48.49], [-8.9, -1.25, 47.89], [-2.66, -3.3, 47.55], [-7.34, -3.23, 48.01], [-10.51, -4.29, 46.98], [-5.9, -4.1, 47.33], [-9.12, -5.25, 46.54], [-2.19, -0.72, 46.61], [-5.4, -2.81, 46.17], [-9.92, -2.82, 46.13], [-6.83, -4.86, 45.92], [-9.07, -0.44, 45.55], [-8.18, -5.82, 45.16], [-1.34, -1.39, 45.16], [-7.34, -2.34, 44.62], [-2.74, -2.34, 44.62], [-8.72, -4.4, 44.17], [-1.83, 0.01, 44.17], [-7.34, -6.46, 43.73], [-9.64, -2.05, 43.73], [-5.91, -7.38, 43.19], [-8.21, -2.97, 43.19], [-2.18, -3.88, 42.65], [-6.78, -3.88, 42.65], [-7.68, -1.54, 42.2], [-5.38, -5.95, 42.2], [-9.09, -3.59, 41.76], [-4.49, -3.59, 41.76], [-10.51, -4.52, 41.22], [-5.91, -4.52, 41.22], [-9.64, -1.02, 40.68], [-7.34, -5.43, 40.68], [-1.83, -3.08, 40.23], [-6.42, -3.08, 40.23], [-9.64, -5.14, 39.79], [-5.04, -5.14, 39.79], [-8.21, -6.06, 39.25], [-1.31, -1.65, 39.25], [-6.78, -6.98, 38.71], [-9.08, -2.57, 38.71], [-0.79, -0.22, 38.26], [-7.68, -4.63, 38.26], [-2.19, -2.27, 37.82], [-6.79, -2.27, 37.82], [-5.91, -7.61, 37.28], [-8.21, -3.2, 37.28], [-5.04, -4.11, 36.74], [-9.64, -4.11, 36.74], [-6.42, -6.18, 36.3], [-8.72, -1.76, 36.3], [-2.73, -3.83, 35.84], [-7.33, -3.83, 35.85], [-10.49, -4.75, 35.3], [-5.92, -4.77, 35.3], [-9.08, -5.72, 34.76], [-2.17, -1.29, 34.88], [-5.42, -3.41, 34.23], [-9.95, -3.32, 34.27], [-6.8, -5.43, 33.9], [-9.09, -0.9, 33.92], [-8.18, -6.44, 33.35], [-1.32, -1.77, 33.41], [-7.31, -2.97, 32.38], [-2.69, -2.74, 32.8], [-8.81, -5.06, 32.39], [-1.88, -0.36, 32.51], [-7.32, -6.99, 31.92], [-9.6, -2.23, 31.96], [-3.33, -3.6, 31.4], [-8.87, -3.66, 31.41], [-9.04, 0.01, 30.92], [-8.37, -3.73, 29.85], [-5.59, -6.67, 30.12], [-3.28, -3.33, 50.55], [-3.8, -6.41, 49.33], [-10.49, -6.71, 50.5], [-3.24, -2.6, 49.08], [-11.21, -6.93, 49.05], [-7.14, -7.77, 48.56], [-11.91, -8.41, 48.52], [-3.86, -1.06, 48.49], [-11.2, -5.66, 47.89], [-4.96, -7.71, 47.55], [-9.64, -7.64, 48.01], [-12.81, -8.7, 46.98], [-8.2, -8.51, 47.33], [-6.82, -0.83, 46.54], [-4.49, -5.14, 46.61], [-7.7, -7.22, 46.17], [-12.22, -7.23, 46.13], [-4.53, -0.45, 45.92], [-11.37, -4.85, 45.55], [-5.88, -1.4, 45.16], [-3.64, -5.8, 45.16], [-9.64, -6.75, 44.62], [-5.04, -6.75, 44.62], [-6.42, 0.01, 44.17], [-4.12, -4.4, 44.17], [-5.04, -2.05, 43.73], [-11.94, -6.46, 43.73], [-3.61, -2.97, 43.19], [-10.51, -7.38, 43.19], [-4.48, -8.3, 42.65], [-9.08, -8.3, 42.65], [-9.98, -5.95, 42.2], [-3.08, -1.54, 42.2], [-11.38, -8.0, 41.76], [-6.79, -8.0, 41.76], [-8.21, -0.1, 41.22], [-3.61, -0.1, 41.22], [-11.94, -5.43, 40.68], [-5.04, -1.02, 40.68], [-4.12, -7.5, 40.23], [-8.72, -7.5, 40.23], [-7.34, -0.73, 39.79], [-2.74, -0.73, 39.79], [-5.91, -1.65, 39.25], [-3.61, -6.06, 39.25], [-4.48, -2.57, 38.71], [-11.38, -6.98, 38.71], [-3.08, -4.63, 38.26], [-5.38, -0.22, 38.26], [-4.49, -6.68, 37.82], [-9.09, -6.68, 37.82], [-3.61, -3.2, 37.28], [-10.51, -7.61, 37.28], [-7.34, -8.52, 36.74], [-11.94, -8.52, 36.74], [-4.12, -1.76, 36.3], [-11.02, -6.18, 36.3], [-5.01, -8.22, 35.86], [-9.66, -8.26, 35.84], [-8.17, -0.35, 35.31], [-3.64, -0.37, 35.31], [-6.83, -1.36, 34.62], [-4.45, -5.66, 34.77], [-7.65, -7.8, 34.37], [-12.22, -7.75, 34.32], [-4.5, -1.08, 33.89], [-11.36, -5.39, 33.86], [-5.91, -2.05, 33.17], [-3.6, -6.34, 33.35], [-9.61, -7.41, 32.85], [-5.04, -7.16, 32.81], [-6.32, -0.57, 32.26], [-4.01, -4.94, 32.26], [-4.85, -2.6, 31.8], [-11.93, -6.96, 31.89], [-5.81, -7.88, 31.32], [-10.57, -7.89, 31.41], [-10.78, -4.11, 31.15], [-9.73, -6.89, 30.37], [-3.67, -3.56, 29.77]], "largest_force_eV_per_A": 0.199}, "notes_on_the_results": {"warnings": ["AlF₃'s bare levels, and so the dipole, are those of its partly filled plane, and may be far from a real surface's. So may the line-up, where the crystals hardly bond.", "The joined cell has rearranged, moving an atom of F in AlF₃ by 2.0 Å, and another search could end elsewhere.", "Alone, the slab of AlF₃ has rearranged, moving an atom of F by 1.8 Å, much as in the joined cell. Its bare levels are that slab's, and the work is measured against it."]}, "run_times": ["structure search with the learned potential PET-MAD and D3 (280 atoms): 1,584 s on 16 vCPUs (AMD EPYC).", "r²SCAN+rVV10 potentials and edges of a bulk crystal in our DFT code, 2 runs (8 to 20 atoms): 8 to 9 s each on 16 vCPUs (AMD EPYC).", "HSE06 band edges of a bulk crystal in our DFT code, 2 runs (8 to 20 atoms): 10 to 12 s each on 16 vCPUs (Intel Xeon).", "r²SCAN+rVV10 relaxation of a slab in our DFT code, 3 runs (120 to 280 atoms): 245 to 1,633 s each on 16 vCPUs (Intel Xeon).", "r²SCAN+rVV10 single point of a slab in our DFT code (280 atoms): 484 s on 60 vCPUs (Intel Xeon).", "r²SCAN+rVV10 single point of a slab in our DFT code, 2 runs (120 to 160 atoms): 174 to 194 s each on 16 vCPUs (Intel Xeon)."]}